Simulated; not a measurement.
{"formula": "RaTeO3", "space_group": "P2_1/m", "property": "effective masses", "method": {"name": "r²SCAN without spin–orbit coupling or phonons, as the bare bands' conductivity masses, averaged over each edge's carriers at 300 K", "program": "The DFT code and BoltzTraP2 26.3.1", "known_error": "In our tests against HSE06 with spin–orbit coupling, r²SCAN's mean masses were 8% off for the electrons of 12 semiconductors and 13% off for the holes of nine, which were mostly too light."}, "notes": ["A carrier's mass is the harmonic mean over directions.", "The distance to the next band is the least at one k-point, among the states within 0.1 eV of the edge.", "Coordinates of k are in the reciprocal axes of the conventional cell.", "The remaining notes are on the crystal's structure and ground state.", "Nearly all the compounds of Ra from which the hull is built are copies of like elements' compounds, so a missing competing phase is likelier than usual.", "The gap in r²SCAN is typically 20 to 30% too narrow, by our tests."], "values": {"electron_mass_mₑ": 2.3, "electron_masses_by_direction_mₑ": {"at 2° from a": 1.6, "along b": 1.7, "at 2° from the normal to the ab plane": 16}, "electron_density_of_states_mass_mₑ": 3.9, "effective_density_of_conduction_states_at_300_K_per_cm3": 1.9e+20, "conduction_bottom_at": "zone-boundary point k = (0.5, 0, 0)", "distance_to_the_next_conduction_band_eV": 0.91, "hole_mass_mₑ": 1.8, "hole_masses_by_direction_mₑ": {"at 3° from a": 0.84, "at 3° from the normal to the ab plane": 3.6, "along b": 5.9}, "hole_density_of_states_mass_mₑ": 4.0, "effective_density_of_valence_states_at_300_K_per_cm3": 2e+20, "valence_top_at": "near k = (0.5, 0.37, −0.5)", "distance_to_the_next_valence_band_eV": 0.0}, "structure": {"cell": {"a": 4.775, "b": 6.031, "c": 7.269, "beta": 106.75}, "sites": [["Ra", "2e", 0.1591, 0.25, 0.3066], ["Te", "2e", 0.4318, 0.25, 0.8487], ["O", "2e", 0.8359, 0.25, 0.8854], ["O", "4f", 0.3243, 0.0154, 0.6749]], "relaxed_in": "r²SCAN", "starting_structure": "a guess, made by putting other elements into another crystal's structure, with its cell estimated from like compounds, by learned potentials and a fit to DFT's volumes"}, "ground_state": {"method": "r²SCAN", "program": "dft", "energy_above_hull_meV_per_atom": 0, "magnetic_order": "none"}, "run_times": {"this_property": ["r²SCAN single point with band energies, 2 runs (10 atoms, 48 k-points): 20 s (bands at 2 k-points) and 33 s (bands at 84 k-points) on 4 vCPUs (Intel Xeon).", "r²SCAN single point with band energies, 4 runs (10 atoms, 48 k-points): from 16 s (bands at 320 k-points) to 29 s (bands at 282 k-points) on 16 vCPUs (Intel Xeon), summing to 91 s.", "BoltzTraP2, band interpolation and Boltzmann transport (10 atoms, 4 bands, 587 irreducible k-points): 7 s on 4 vCPUs (AMD EPYC).", "Together these used 28 vCPU-minutes."]}}